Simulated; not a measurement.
{"formula": "RbFeTe2", "space_group": "C2/c", "property": "magnetic ground state among collinear orders", "method": {"name": "r²SCAN+rVV10", "program": "dft", "known_error": "On insulators without a U in our tests, it told rightly whether a magnet has a net moment or is an antiferromagnet in 124 of 135, missed measured ordered moments by 0.4 μB on average, and gave an order to 9 of 22 that really have none. Its competing phases and elements may have used any of our builds. Put on one zero, their energies agreed within 0.13 meV per atom in nine of ten, but about one magnetic run in fifty ended in another state."}, "notes": ["The moments are spins alone, and a site's is that within a sphere whose radius is about 0.4 of its atom's shortest bond.", "The values with spin–orbit coupling rest on a further run, with no atom moved and the spins started along c. All the others leave it out.", "r²SCAN's large moments can open a gap in a chalcogenide or pnictide of Fe, Co or Ni that is really a metal, as FeSe is, though a real gap may also be over twice as wide."], "caution": "Some of these results are doubtful; see the notes after them.", "structure": {"cell": {"a": 7.811, "b": 12.753, "c": 6.098, "beta": 113.54}, "sites": [["Rb", "4e", 0, 0.1352, 0.25], ["Fe", "4e", 0, 0.5028, 0.25], ["Te", "8f", 0.2002, 0.3846, 0.1061]], "relaxed_in": "r²SCAN+rVV10", "starting_structure": "a guess, made by putting other elements into another crystal's structure, and relaxing or resizing it with learned potentials"}, "values": {"magnetic_order": "antiferromagnetic", "kind_of_order_is_decided_in_this_method": true, "net_moment_μB_per_formula_unit": 0.0, "site_moments_μB": {"Fe": [3.33, -3.33]}, "with_spin_orbit": {"sizes_of_spin_moments_μB": {"Fe": 3.32}}, "without_it_on_the_same_k_points": {"sizes_of_spin_moments_μB": {"Fe": 3.33}}, "list_of_orders": [{"order": "the ground state's order (spins opposed in all of the Fe–Fe pairs at 3.05 Å, all at 7.16 Å and all at 7.40 Å)", "energy_meV_per_magnetic_atom": -388}, {"order": "spins opposed in all of the Fe–Fe pairs at 3.05 Å, all at 7.16 Å and none at 7.40 Å", "energy_meV_per_magnetic_atom": -387}, {"order": "spins opposed in all of the Fe–Fe pairs at 3.05 Å, none at 7.16 Å and half at 7.40 Å", "energy_meV_per_magnetic_atom": -367}, {"order": "spins opposed in half of the Fe–Fe pairs at 3.05 Å, half at 7.16 Å and none at 7.40 Å", "energy_meV_per_magnetic_atom": -142}, {"order": "parallel spins", "energy_meV_per_magnetic_atom": 0}]}, "ground_state": {"method": "r²SCAN+rVV10", "program": "dft", "energy_above_hull_meV_per_atom": 0}, "notes_on_the_results": {"notes": ["By their coarse meshes of k-points, the list's energies can be several meV off.", "Spins are opposed in all of the Fe–Fe pairs at 3.05 Å. The spins form alternating (001) layers, 2.8 Å apart.", "This is the lowest state found from 19 collinear starts. The list's distances and energies, per Fe, are from rougher runs with fewer k-points, on one structure close to the final one. With the two compared states relaxed and with the full k-points, this state lies 366 meV per Fe below parallel spins. The list leaves out further states, from −135 up. In the list, the states at −142 and 0 are metals."]}}